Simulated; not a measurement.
{"property": "how strain changes a point defect's energies", "host": "polar Hf0.5Zr0.5O2 with its cations ordered", "formula": "HfZrO4", "defect": "Sc on a site of Hf", "symbol": "Sc_Hf", "method": "Plane-wave PAW DFT, in a supercell of 144 sites with one k-point away from Γ, Gaussian smearing of 0.01 eV and no symmetry, at 0 K and without vibrations, dispersion or spin–orbit coupling. Each charge starts from its own lowest site, structure and spin, which a search of many sites, rebonded shapes and random moves had found in r²SCAN and HSE06, without strain and with an older build. HSE06 relaxed the atoms to 0.005 eV/Å without strain, and to 0.01 at each strain of the series. DD-r²SCAN and r²SCAN each moved the atoms again, without strain. Each method has its own lattice and elastic constants, and its cutoff's middle is 510 eV in HSE06, 570 eV in DD-r²SCAN and 570 eV in r²SCAN. DD-r²SCAN is a dielectric-dependent global hybrid on r²SCAN, whose 20.5% of exact exchange is the inverse of r²SCAN's optical permittivity. Each relaxed cell was searched for lower electronic states. A strained one starts from the unstrained structure and magnetic order, so another form may come lower under strain. Dipoles come from the stress less the perfect supercell's, averaged over the defect's own symmetry. Charged formation energies have Kumagai and Oba's correction, with r²SCAN's static permittivity and its slope in the strain. Their dipoles take the band edge's own slope, in place of the program's estimated offset.", "known_error": "Against measurements, and as a share of their mean size, HSE06 missed the volumes of 12 dopants in Si, Ge, GaAs and diamond by 20% on average, the pressure shifts of 16 levels in Si, Ge, GaAs and InP by 19%, and the traceless dipoles of 6 defects in Si and diamond by 26%, with every clear sign right. Most of those levels' shifts are largely the band's own. No other host was checked, and so no oxide or nitride.", "definitions": "Strain and stress are positive in tension. The conventional cell's a lies along x and its b in the plane of x and y, and tensors are listed as xx, yy, zz, yz, xz and xy. The elastic dipole is minus the formation energy's slope in the strain, with the atoms' chemical potentials fixed. The relaxation volume is that energy's slope in the pressure, where 1 Å³ is 6.24 meV/GPa. It's the crystal's change of volume at a fixed number of sites. An atom's listed neighbours are only its nearest, and may leave out bonds that are over about a tenth longer. A charged defect's values depend on where its electrons go, and have the Fermi level tied to the valence band's top unless they name the conduction band. Where a strain splits either edge, dipoles and slopes take its mean, while the series takes the highest valence state and the lowest conduction one. Under biaxial strain the crystal is a film on the named plane with a free face, and under uniaxial stress a bar along the named direction with free sides, both by linear elasticity. The values hold only for the printed form and its copies under the host's symmetry. Any form on an unlike site or along an unlike bond wasn't strained, though it can lie close in energy and have slopes of the other sign.", "notes": ["By the search it can also take the charge 0 and +1, at which it wasn't strained."], "host_crystal": {"space_group": "Pc", "a_b_c_Å": {"HSE06": [5.256, 5.046, 5.072], "DD-r²SCAN": [5.242, 5.034, 5.059], "r²SCAN": [5.265, 5.051, 5.078]}, "β_in_HSE06_degrees": 90.2, "volume_per_atom_Å3": {"HSE06": 11.21, "DD-r²SCAN": 11.13, "r²SCAN": 11.25}, "bulk_modulus_GPa": {"HSE06": 215, "DD-r²SCAN": 227, "r²SCAN": 214}, "elastic_constants_in_HSE06_GPa": {"C11": 370, "C12": 141, "C13": 105, "C22": 415, "C23": 132, "C25": 3, "C33": 406, "C35": 3, "C44": 95, "C46": -2, "C55": 88, "C66": 130}, "band_gap_eV": {"HSE06": 5.63, "DD-r²SCAN": 6.36, "r²SCAN": 4.47}, "gap_under_pressure_meV_per_GPa": {"HSE06": 10.9, "DD-r²SCAN": 13.5, "r²SCAN": 13.0}, "dipole_to_add_per_unit_charge_for_the_conduction_band_in_HSE06_eV": [-0.3, 3.6, 4.3, 0.0, 0.6, 0.0]}, "states": [{"charge": -1, "net_spin_μB": 0, "structure_in_HSE06": {"point_group_within_0.1_Å": "1", "in_words": "One Sc has 7 O at 2.06 to 2.34 Å, and lies on a site of Hf, which in the perfect crystal has 7 neighbours at a mean 2.15 Å.", "nearest_atoms_Å": ["Sc 0.00 0.00 0.00", "O -0.92 -1.68 -0.77", "O -1.42 1.01 1.24", "O 0.53 -0.99 1.83", "O 1.73 -1.02 -0.78", "O 1.07 1.40 -1.30", "O 1.24 1.39 1.26", "O -1.62 1.05 -1.32"]}, "Bader_charges_and_volumes_in_HSE06": "Sc +2.19 e and 8.3 Å³; the perfect host's Hf +2.78 e and 9.7 Å³; the perfect host's O -1.38 e and 11.9 Å³; the perfect host's Zr +2.74 e and 9.8 Å³", "elastic_dipole_eV": {"HSE06": [-1.2, 2.7, 2.2, 0.0, 0.1, -0.5], "DD-r²SCAN": [-1.0, 2.9, 2.5, 0.0, 0.0, -0.5], "r²SCAN": [-1.1, 2.7, 2.4, 0.0, 0.0, -0.5]}, "relaxation_volume_Å3": {"HSE06": 0.8, "DD-r²SCAN": 1.0, "r²SCAN": 0.9}, "relaxation_volume_with_the_Fermi_level_at_the_conduction_band_Å3": {"HSE06": -1.0, "DD-r²SCAN": -1.2, "r²SCAN": -1.2}, "slopes_of_the_formation_energy": {"meV_per_%_of_biaxial_strain": {"(0 0 1)": {"HSE06": -2, "DD-r²SCAN": -4, "r²SCAN": -2}}, "meV_per_%_of_strain_under_uniaxial_stress": {"[1 0 0]": {"HSE06": 23, "DD-r²SCAN": 24, "r²SCAN": 23}}}}], "agreement_of_the_methods": "Each of the defect's volumes and slopes has 3 methods. Of the 3 that aren't close to zero, they agree on every sign, and their range is a median 17% of the largest size.", "series_in_HSE06": {"hydrostatic_pressure": {"volume_change_%": [-1.5, 0.0, 1.5], "pressure_GPa": [3.38, 0.0, -3.06], "band_gap_eV": [5.668, 5.627, 5.598], "charge_-1": {"change_in_formation_energy_meV": [17, 0, -16], "mean_distance_from_Sc_to_its_6_nearest_O_Å": [2.148, 2.157, 2.164]}}, "biaxial_strain_on_(0 0 1)": {"strain_%": [-2.0, -1.0, 0.0, 1.0, 2.0], "stress_GPa": [-10.21, -4.89, 0.0, 4.36, 8.01], "volume_change_per_unit_strain": 1.42, "band_gap_eV": [5.648, 5.638, 5.627, 5.625, 5.643], "rise_of_the_valence_top_beyond_its_mean_slope_meV": [0, -1, 0, -4, -19], "charge_-1": {"change_in_formation_energy_meV": [-14, -1, 0, -4, -7], "mean_distance_from_Sc_to_its_6_nearest_O_Å": [2.142, 2.149, 2.157, 2.163, 2.166]}}, "uniaxial_stress_along_[1 0 0]": {"strain_%": [-1.0, 0.0, 1.0], "stress_GPa": [-3.24, 0.0, 2.98], "volume_change_per_unit_strain": 0.55, "band_gap_eV": [5.607, 5.627, 5.648], "charge_-1": {"change_in_formation_energy_meV": [-25, 0, 22], "mean_distance_from_Sc_to_its_6_nearest_O_Å": [2.156, 2.157, 2.157]}}}, "run_times": ["HSE06 relaxation and search for lower states of the perfect supercell, in the DFT code (144 atoms): 38 s on one H100.", "HSE06 relaxation and search for lower states, in the DFT code (144 atoms): 36 s on one H200.", "HSE06 relaxations and searches for lower states under strain of the perfect supercell, in the DFT code, 2 runs (144 atoms): 71 to 140 s each on one H200.", "HSE06 relaxations and searches for lower states under strain of the perfect supercell, in the DFT code (144 atoms): 72 s on one H100.", "HSE06 relaxations and searches for lower states under strain, in the DFT code (144 atoms): 230 s on one H200.", "DD-r²SCAN relaxation and search for lower states of the perfect supercell, in the DFT code (144 atoms): 51 s on one H100.", "DD-r²SCAN relaxation and search for lower states, in the DFT code (144 atoms): 56 s on one H200.", "r²SCAN relaxation and search for lower states of the perfect supercell, in the DFT code (144 atoms): 185 s on 8 vCPUs (AMD EPYC).", "r²SCAN relaxation and search for lower states, in the DFT code (144 atoms): 290 s on 8 vCPUs (Intel Xeon)."]}